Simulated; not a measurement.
{"material": "Im-3m Ra(110) on F-43m GaP(110)", "family": "metals on semiconductors and insulators", "design": {"substrate": "GaP", "film": "Ra", "fit": 1}, "method": "One abrupt interface between two stoichiometric slabs in vacuum, at 0 K, with the film strained to the substrate. Indices are on the axes of each space group's standard setting. Each crystal was relaxed beforehand in r²SCAN+rVV10 in VASP. The learned potential PET-MAD ranked its faces and endings, and with D3 chose the arrangement, and but for magnetic metals and some other magnets set the film's thinning and inner displacements and each slab's far face, which DFT holds as they are. r²SCAN+rVV10 in our DFT code (PAW, 480 eV, dipole correction) relaxed up to 6 Å on each side of the interface, and the same atoms of each slab alone, for up to three pairs of endings. The values are those of the pair with the highest work of separation less the cost of its two cuts, which is the potential's less what the bare slabs gain in DFT. Band edges are those of the unstrained bulk crystals in HSE06, plus any spin–orbit shift from r²SCAN in VASP, lined up by the atoms' potentials in each slab's middle, and followed to the interface along any field there.", "check_against_measurements": {"summary": "The barriers were compared with published measurements on 249 pairs, whatever face was measured and with a pair's two barriers related by its measured gap, and were 0.45 eV off for electrons and 0.53 for holes (root mean square), with the largest misses on wide gaps. Their differences between two substrates under one metal beat predicting none, though for electrons only narrowly without the gaps of over 5 eV, but those between two metals on one substrate didn't: they were 0.44 eV off against 0.38, though 70% of those measured at 0.2 eV or more had the right sign. The works were compared with those of 62 pairs, mostly from liquid drops on ceramics or glass and then raised by 28% (the median by which the solid metals' calculated surface energies exceed their liquids' measured surface tensions), and were 0.76 J/m² too high on average, most of all on nitrides, SiC and diamond, and their differences were worse than predicting none (1.04 against 0.54 J/m²). The dipole is unchecked. Where two metals' barriers were calculated to differ by 0.65 eV or more, the measured difference was typically a third of that, so a ranking of metals is the calculation's, and may not hold in real contacts. The 25 electron barriers that were calculated at 0.6 eV or less, with 1.5 eV or more for holes, were 0.5 eV too low on average. About a fifth of the library was added after this comparison: most of its magnets, ordered alloys and semimetals, every crystal of over 24 atoms, and those with Pr, Nd or a noble gas. Eleven electron barriers with those metals, seven of them Cr's, were then 0.77 eV off, or 0.43 without Cr on BN, which was 2.2 eV too low. Three more were stopped unfinished.", "properties": {"electron barrier": {"bar": "missed, with an error in a change of substrate of 0.63 eV, against a bar of 0.40 and 1.31 for predicting no change", "least_change_taken_as_resolved": "0.65 eV"}, "hole barrier": {"bar": "missed, with an error in a change of substrate of 0.80 eV, against a bar of 0.40 and 1.71 for predicting no change", "least_change_taken_as_resolved": "0.8 eV"}}, "failed": {"a barrier's change between two metals on one substrate": "an error of 0.44 eV, against a bar of 0.40 and 0.38 for predicting no change", "work of separation": "an error in a change of 1.04 J/m², against a bar of 0.45 and 0.54 for predicting no change"}}, "known_limit": "Against measurements of liquid metals on crystals with a gap, this method's works of separation did worse than predicting no change. They are those of ideal, clean faces, and can be many times the measured ones, above all on diamond, SiC and nitrides. Our DFT code often warns that a k-mesh, which is shifted off Γ, lacks the crystal's symmetry. For 107 bulk crystals with that warning, the HSE06 gaps were within 0.1 eV of VASP's. Its effect on the slabs is untested.", "warnings": ["Nothing tests how far the two crystals would react in time, or whether this interface could be grown. Other faces, endings or oxygen contents can give very different values."], "substrate": {"formula": "GaP", "space_group": "F-43m", "lattice_lengths_A": [5.434, 5.434, 5.434], "face": "(110)", "cells_in_the_ending": 1, "outer_planes_before_relaxing": "GaP, GaP at 1.9 Å", "on_the_relaxed_bare_face": "each element's outermost atom lies at a depth of 0.0 Å for P and 0.6 Å for Ga", "hse06_gap_eV": 2.21, "r2scan_rvv10_gap_without_spin_orbit_coupling_eV": 1.79, "spin_orbit_coupling_included": true, "bare_ionisation_energy_eV": 5.74, "bare_electron_affinity_eV": 3.53}, "film": {"formula": "Ra", "space_group": "Im-3m", "lattice_lengths_A": [5.197, 5.197, 5.197], "face": "(110)", "cells_in_the_ending": 1, "outer_planes_before_relaxing": "Ra, Ra at 3.7 Å", "note": "The lattice lengths are the unstrained crystal's, and the bare levels the strained film's.", "bare_work_function_eV": 2.33}, "fit": "2 cells of Ra(110) on 2 of GaP(110), with [001] along [001], in 41.8 Å² and 48 atoms; the film is strained by +4.6% and +4.6% in the plane and −1.5% along its normal", "values": {"electron_barrier_eV": 0.84, "hole_barrier_eV": 1.37, "work_of_separation_J_per_m2": 1.26, "shortest_distance_across_A": 3.26, "interface_dipole_eV": -2.04}, "standard_errors": {}, "definitions": {"electron_barrier_eV": "The substrate's conduction edge less the Fermi level.", "hole_barrier_eV": "The Fermi level less the substrate's valence edge.", "work_of_separation_J_per_m2": "The energy to part the interface into two relaxed slabs, with the film still strained.", "shortest_distance_across_A": "The shortest distance between an atom of the substrate and one of the film.", "interface_dipole_eV": "How far joining raises the film's levels against the substrate's, from where a common vacuum level puts them."}, "search": ["the learned potential PET-MAD, with D3's dispersion, relaxed 32 placings, and has a work of separation of 1.17 J/m² for this one", "GaP ends, before relaxing and in one cell of its face, in GaP, GaP at 1.9 Å"], "other_endings": [], "bonding": "shortest distance across 3.26 Å (Ra–Ga, the film's atom first); contacts within 1.17 times their covalent radii and 0.7 Å of both atoms' shortest: Ra–Ga 7.2 per nm² at 3.26–3.93 Å, Ra–P 12.0 per nm² at 3.26–3.67 Å", "structure": {"cell_A": [[0.0, 5.434, 0.0], [-7.685, 0.0, 0.0], [0.0, 0.0, 44.8]], "symbols": "Ga P Ga P Ga P Ga P Ga P Ga P Ga P Ga P Ga P Ga P Ga P Ga P Ga P Ga P Ga P Ga P Ga P Ga P Ga P Ga P Ra Ra Ra Ra Ra Ra Ra Ra", "substrate_atoms": 40, "positions_from_the_learned_potential_A": [[-1.93, 2.34, 7.46], [-3.85, 1.2, 6.86], [-3.84, 0.0, 8.91], [-1.92, 4.08, 9.0], [-1.92, 2.7, 10.93], [-3.84, 1.34, 10.89], [-3.84, 0.0, 12.83], [-1.92, 4.08, 12.83], [-1.92, 2.72, 14.75], [-3.84, 1.36, 14.75], [-3.84, 0.0, 16.67], [-1.92, 4.08, 16.67], [-1.92, 2.72, 18.59], [-3.84, 1.36, 18.59], [-3.84, 5.43, 20.5], [-1.92, 4.07, 20.52], [-1.99, 2.73, 22.44], [-3.84, 1.31, 22.45], [-3.85, 0.39, 24.66], [-1.97, 4.01, 24.46], [-5.77, 2.34, 7.46], [-0.01, 1.2, 6.86], [-0.0, 0.0, 8.91], [-5.77, 4.08, 9.0], [-5.76, 2.7, 10.93], [-0.0, 1.34, 10.89], [0.0, 0.0, 12.83], [-5.76, 4.08, 12.83], [-5.76, 2.72, 14.75], [0.0, 1.36, 14.75], [0.0, 0.0, 16.67], [-5.76, 4.08, 16.67], [-5.76, 2.72, 18.59], [0.0, 1.36, 18.59], [-7.68, 5.42, 20.47], [-5.76, 4.07, 20.52], [-5.69, 2.73, 22.44], [-7.69, 1.4, 22.42], [-0.02, 4.94, 23.74], [-5.72, 4.04, 24.44], [-7.64, 3.98, 37.94], [-7.68, 1.25, 34.08], [-0.29, 4.07, 30.17], [-7.57, 1.74, 26.14], [-3.8, 1.26, 37.94], [-3.84, 3.97, 34.08], [-4.28, 1.21, 30.59], [-3.86, 3.64, 27.09]], "relaxed_positions_A": [[-1.93, 2.34, 7.46], [-3.85, 1.2, 6.86], [-3.84, 0.0, 8.91], [-1.92, 4.08, 9.0], [-1.92, 2.7, 10.93], [-3.84, 1.34, 10.89], [-3.84, 0.0, 12.83], [-1.92, 4.08, 12.83], [-1.92, 2.72, 14.75], [-3.84, 1.36, 14.75], [-3.84, 0.0, 16.67], [-1.92, 4.08, 16.67], [-1.92, 2.72, 18.59], [-3.84, 1.36, 18.59], [-3.84, 5.43, 20.52], [-1.92, 4.06, 20.53], [-2.0, 2.73, 22.49], [-3.84, 1.3, 22.47], [-3.85, 0.34, 24.67], [-1.98, 4.01, 24.5], [-5.77, 2.34, 7.46], [-0.01, 1.2, 6.86], [-0.0, 0.0, 8.91], [-5.77, 4.08, 9.0], [-5.76, 2.7, 10.93], [-0.0, 1.34, 10.89], [0.0, 0.0, 12.83], [-5.76, 4.08, 12.83], [-5.76, 2.72, 14.75], [0.0, 1.36, 14.75], [0.0, 0.0, 16.67], [-5.76, 4.08, 16.67], [-5.76, 2.72, 18.59], [0.0, 1.36, 18.59], [-7.69, 5.43, 20.49], [-5.77, 4.06, 20.53], [-5.69, 2.73, 22.48], [-7.69, 1.38, 22.44], [-0.0, 4.89, 23.76], [-5.71, 4.01, 24.5], [-7.86, 3.93, 38.06], [-7.89, 1.21, 34.21], [-0.14, 3.99, 30.38], [-7.68, 1.73, 26.09], [-4.01, 1.22, 38.06], [-4.05, 3.93, 34.21], [-4.0, 1.15, 30.76], [-3.85, 3.58, 27.14]], "largest_force_eV_per_A": 0.058}, "run_times": ["structure search with the learned potential PET-MAD and D3 (48 atoms): 98 s on 16 vCPUs (AMD EPYC).", "r²SCAN+rVV10 potentials and edges of a bulk crystal in our DFT code (2 atoms): 3 s on 16 vCPUs (AMD EPYC).", "HSE06 band edges of a bulk crystal in our DFT code (2 atoms): 8 s on 16 vCPUs (Intel Xeon).", "r²SCAN+rVV10 relaxation of a slab in our DFT code, 2 runs (8 to 48 atoms): 26 to 441 s each on 16 vCPUs (AMD EPYC).", "r²SCAN+rVV10 single point of a slab in our DFT code, 2 runs (8 to 48 atoms): 19 to 216 s each on 16 vCPUs (AMD EPYC).", "r²SCAN+rVV10 relaxation of a slab in our DFT code (40 atoms): 27 s on 16 vCPUs (Intel Xeon).", "r²SCAN+rVV10 single point of a slab in our DFT code (40 atoms): 24 s on 16 vCPUs (AMD EPYC)."]}